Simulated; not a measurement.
{"formula": "FrYCuS3", "space_group": "Cmcm", "property": "band gap", "method": {"name": "HSE06, without phonons or spin–orbit coupling", "program": "dft", "known_error": "In our tests on 44 magnetic insulators of 3d metals, HSE06 missed the measured gap, mostly an edge of absorption, by 0.7 eV on average, and was usually too wide."}, "notes": ["Whether the gap is direct is judged in the zone of the magnetic cell, which is twice as large as the crystal's primitive cell and folds its bands.", "HSE06 with spin–orbit coupling isn't set up here for magnets.", "Spin–orbit coupling, which is left out, may change this gap.", "The remaining notes are on the crystal's structure and ground state.", "Nearly all the compounds of Fr from which the hull is built are copies of like elements' compounds, so a missing competing phase is likelier than usual.", "r²SCAN+rVV10 can give a metal moments that are too large, or that the real one lacks, and can choose the wrong order."], "caution": "The crystal's structure or ground state is in some doubt; see the notes after the results.", "structure": {"cell": {"a": 4.014, "b": 15.053, "c": 10.623}, "sites": [["Fr", "4c", 0, 0.2661, 0.25], ["Y", "4a", 0, 0, 0], ["Cu", "4c", 0, 0.5487, 0.25], ["S", "4c", 0, 0.9669, 0.25], ["S", "8f", 0, 0.3841, 0.5579]], "relaxed_in": "r²SCAN+rVV10", "starting_structure": "a guess, made by putting other elements into another crystal's structure, with its cell estimated from like compounds, by learned potentials and a fit to DFT's volumes"}, "values": {"band_gap_eV": 0.75, "gap_type": "indirect", "least_direct_gap_eV": 1.13, "band_gap_with_spin_orbit_eV": null, "sizes_of_the_largest_moments_within_atomic_spheres_μB": {"Cu": 0.47, "S": 0.15}}, "ground_state": {"method": "r²SCAN+rVV10", "program": "dft", "energy_above_hull_meV_per_atom": 27, "band_gap_eV": 0.0, "band_gap_with_spin_orbit_eV": 0.0, "magnetic_order": "antiferromagnetic", "kind_of_order_is_decided_in_this_method": false}, "notes_on_the_results": {"notes": ["The structure was relaxed as a metal's, since r²SCAN+rVV10 leaves it no gap.", "The remaining notes are on the crystal's structure and ground state.", "The magnetic order is undecided, since the lowest states are too close to rank with confidence."]}, "run_times": {"this_property": ["HSE06 single point with band energies, 2 runs (24 atoms, 6 k-points, spin-polarised): 58 s (bands at 4 k-points) and 60 s (bands at 2 k-points) on 32 vCPUs (Intel Xeon).", "PBEsol+U single point (24 atoms, 6 k-points, spin-polarised): 77 s on 4 vCPUs (Intel Xeon).", "HSE06 single point (24 atoms, 6 k-points, spin-polarised): 32 s on 32 vCPUs (Intel Xeon).", "Together these used 85 vCPU-minutes."]}}